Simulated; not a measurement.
{"series": "OH replaced by X (5.4 per nm²), on a rearranged form of amorphous Al₂O₃ with OH", "what_changes": "the halogen X", "about": "These values are gathered from the members' own records, and the series may have further members that aren't given here. A pair of members is compared in the methods that have both. The methods disagree on it if two put it in opposite orders, each by more than any stated margin, and it's otherwise too close to tell if one is within that margin. Signs are counted likewise. A percentage is null where the mean size is within the margin. Agreement between methods doesn't show that they're right.", "quantities": [{"quantity": "the mean energy of OH(surface) + HX(g) → X(surface) + H₂O(g), in eV", "methods_and_checks": ["r²SCAN+rVV10, on the lowest structures that a search on learned potentials and DFT's relaxations found. A mean or a change counts from the starting surface. RPBE, rev-vdW-DF2 and HSE06 are single points on the r²SCAN+rVV10 structures and lattice, and of those only rev-vdW-DF2 has dispersion. The cell keeps the untreated lattice, so a modified layer can be strained. Energies have no zero-point, thermal or spin–orbit terms, and none is a barrier. These values haven't been checked against measurements. The starting surface is a rearranged form, which a search with nothing added found below the surface as it was first made."], "members": [{"member": "F", "note": "Back bonds broken in the cell, besides those of the atoms that were exchanged: 1. Added atoms that lie beneath a neighbour: 0. Atoms other than H, N, O, S and halogens that lie over 1.2 Å from the starting places that they best match: 2 Al (up to 2.7 Å). New bonds among the surface's own atoms: 3 Al–O. New bonds to the starting surface's terminal groups aren't counted, though those can take part. The starting surface had 1 H₂O more.", "r²SCAN+rVV10": -0.44, "RPBE": -0.4, "rev-vdW-DF2": -0.36, "HSE06": -0.45}, {"member": "Cl", "note": "Back bonds broken in the cell, besides those of the atoms that were exchanged: 5. Added atoms that lie beneath a neighbour: 0. Atoms other than H, N, O, S and halogens that lie over 1.2 Å from the starting places that they best match: 2 Al (up to 1.3 Å). New bonds among the surface's own atoms: 7 Al–O. These changes count from the rearranged start. Of the back bonds of the surface as it was first made it breaks fewer (2), so some may only undo that rearrangement. New bonds to the starting surface's terminal groups aren't counted, though those can take part. The starting surface had 1 H₂O more.", "r²SCAN+rVV10": 0.05, "RPBE": -0.05, "rev-vdW-DF2": 0.06, "HSE06": -0.03}, {"member": "Br", "note": "Back bonds broken in the cell, besides those of the atoms that were exchanged: 5. Added atoms that lie beneath a neighbour: 0. Atoms other than H, N, O, S and halogens that lie over 1.2 Å from the starting places that they best match: 2 Al (up to 1.3 Å). New bonds among the surface's own atoms: 7 Al–O. These changes count from the rearranged start. Of the back bonds of the surface as it was first made it breaks fewer (2), so some may only undo that rearrangement. New bonds to the starting surface's terminal groups aren't counted, though those can take part. The starting surface had 1 H₂O more.", "r²SCAN+rVV10": 0.06, "RPBE": 0.02, "rev-vdW-DF2": 0.08, "HSE06": 0.01}], "agreement": {"margin": 0.03, "all methods": {"on_each_member's_sign": {"agree": 1, "disagree": 1, "too_close_to_tell": 1}, "on_each_pair's_order": {"agree": 2, "disagree": 0, "too_close_to_tell": 1}}, "RPBE against r²SCAN+rVV10": {"on_each_member's_sign": {"agree": 1, "disagree": 1, "too_close_to_tell": 1}, "on_each_pair's_order": {"agree": 2, "disagree": 0, "too_close_to_tell": 1}, "mean_difference": -0.0333, "mean_absolute_difference_as_percent_of_the_mean_size": 32.7, "mean_absolute_difference_in_changes_between_members_as_percent_of_their_mean_size": 28.0}, "rev-vdW-DF2 against r²SCAN+rVV10": {"on_each_member's_sign": {"agree": 3, "disagree": 0}, "on_each_pair's_order": {"agree": 2, "disagree": 0, "too_close_to_tell": 1}, "mean_difference": 0.0367, "mean_absolute_difference_as_percent_of_the_mean_size": 20.0, "mean_absolute_difference_in_changes_between_members_as_percent_of_their_mean_size": 14.0}, "HSE06 against r²SCAN+rVV10": {"on_each_member's_sign": {"agree": 1, "disagree": 0, "too_close_to_tell": 2}, "on_each_pair's_order": {"agree": 2, "disagree": 0, "too_close_to_tell": 1}, "mean_difference": -0.0467, "mean_absolute_difference_as_percent_of_the_mean_size": 25.5, "mean_absolute_difference_in_changes_between_members_as_percent_of_their_mean_size": 14.0}}}, {"quantity": "the rise of the vacuum level over the slab's inside, in eV", "methods_and_checks": ["r²SCAN+rVV10, on the lowest structures that a search on learned potentials and DFT's relaxations found. A mean or a change counts from the starting surface. RPBE, rev-vdW-DF2 and HSE06 are single points on the r²SCAN+rVV10 structures and lattice, and of those only rev-vdW-DF2 has dispersion. The cell keeps the untreated lattice, so a modified layer can be strained. Energies have no zero-point, thermal or spin–orbit terms, and none is a barrier. These values haven't been checked against measurements. The starting surface is a rearranged form, which a search with nothing added found below the surface as it was first made. A rebuilt layer's shift of levels depends on the structure that its search ended in, which all the methods share. In 76 such layers a second search moved it by a mean 22% (0.24 eV) in r²SCAN+rVV10, and by up to 2 eV, with a change of sign. It moved 78 plain overlayers' shifts by a mean 4%, and seven of those by 0.05 to 0.5 eV."], "members": [{"member": "F", "r²SCAN+rVV10": 1.64, "RPBE": 1.58, "rev-vdW-DF2": 1.59, "HSE06": 1.69}, {"member": "Cl", "r²SCAN+rVV10": 2.82, "RPBE": 2.76, "rev-vdW-DF2": 2.69, "HSE06": 2.86}, {"member": "Br", "r²SCAN+rVV10": 2.76, "RPBE": 2.66, "rev-vdW-DF2": 2.59, "HSE06": 2.78}], "agreement": {"margin": 0.03, "all methods": {"on_each_member's_sign": {"agree": 3, "disagree": 0}, "on_each_pair's_order": {"agree": 3, "disagree": 0}}, "RPBE against r²SCAN+rVV10": {"on_each_member's_sign": {"agree": 3, "disagree": 0}, "on_each_pair's_order": {"agree": 3, "disagree": 0}, "mean_difference": -0.0733, "mean_absolute_difference_as_percent_of_the_mean_size": 3.0, "mean_absolute_difference_in_changes_between_members_as_percent_of_their_mean_size": 3.4}, "rev-vdW-DF2 against r²SCAN+rVV10": {"on_each_member's_sign": {"agree": 3, "disagree": 0}, "on_each_pair's_order": {"agree": 3, "disagree": 0}, "mean_difference": -0.117, "mean_absolute_difference_as_percent_of_the_mean_size": 4.8, "mean_absolute_difference_in_changes_between_members_as_percent_of_their_mean_size": 10.2}, "HSE06 against r²SCAN+rVV10": {"on_each_member's_sign": {"agree": 3, "disagree": 0}, "on_each_pair's_order": {"agree": 3, "disagree": 0}, "mean_difference": 0.0367, "mean_absolute_difference_as_percent_of_the_mean_size": 1.5, "mean_absolute_difference_in_changes_between_members_as_percent_of_their_mean_size": 2.5}}}, {"quantity": "the energy to take off AlX₃(g), in eV", "methods_and_checks": ["r²SCAN+rVV10. Each value is one local removal from the lowest structure that a search found, with ligands from within 5 Å. What stays behind was only relaxed, so a value is an upper bound, and can jump by several eV between members with the atom that was within reach and how well its hole heals. All the methods share those structures, so their agreement doesn't make such a jump a trend in etching. None has been checked against a measurement. RPBE, rev-vdW-DF2 and HSE06 are single points on the r²SCAN+rVV10 structures and lattice, and of those only rev-vdW-DF2 has dispersion. The cell keeps the untreated lattice, so a modified layer can be strained. Energies have no zero-point, thermal or spin–orbit terms, and none is a barrier."], "members": [{"member": "F", "note": "Bonds cut: 2 Al–O and 4 Al–F. It had 3 of its 3 ligands, but by the net change it left 1 of those behind, and took 1 from other atoms.", "r²SCAN+rVV10": 4.05, "RPBE": 1.89, "rev-vdW-DF2": 3.37, "HSE06": 3.19}, {"member": "Cl", "note": "Bonds cut: 3 Al–O and 3 Al–Cl. It had 1 of its 3 ligands, and took 2 from other atoms.", "r²SCAN+rVV10": 5.17, "RPBE": 3.36, "rev-vdW-DF2": 4.66, "HSE06": 4.43}, {"member": "Br", "note": "Bonds cut: 2 Al–O and 1 Al–Br. It had 2 of its 3 ligands, and took 1 from other atoms.", "r²SCAN+rVV10": 5.16, "RPBE": 3.08, "rev-vdW-DF2": 4.68, "HSE06": 4.14}], "agreement": {"margin": 0.03, "all methods": {"on_each_member's_sign": {"agree": 3, "disagree": 0}, "on_each_pair's_order": {"agree": 2, "disagree": 0, "too_close_to_tell": 1}}, "RPBE against r²SCAN+rVV10": {"on_each_member's_sign": {"agree": 3, "disagree": 0}, "on_each_pair's_order": {"agree": 2, "disagree": 0, "too_close_to_tell": 1}, "mean_difference": -2.02, "mean_absolute_difference_as_percent_of_the_mean_size": 42.1, "mean_absolute_difference_in_changes_between_members_as_percent_of_their_mean_size": 31.3}, "rev-vdW-DF2 against r²SCAN+rVV10": {"on_each_member's_sign": {"agree": 3, "disagree": 0}, "on_each_pair's_order": {"agree": 2, "disagree": 0, "too_close_to_tell": 1}, "mean_difference": -0.557, "mean_absolute_difference_as_percent_of_the_mean_size": 11.6, "mean_absolute_difference_in_changes_between_members_as_percent_of_their_mean_size": 17.9}, "HSE06 against r²SCAN+rVV10": {"on_each_member's_sign": {"agree": 3, "disagree": 0}, "on_each_pair's_order": {"agree": 2, "disagree": 0, "too_close_to_tell": 1}, "mean_difference": -0.873, "mean_absolute_difference_as_percent_of_the_mean_size": 18.2, "mean_absolute_difference_in_changes_between_members_as_percent_of_their_mean_size": 25.0}}}]}